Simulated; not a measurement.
{"reaction": "Pt(MeCp)(CH3)Cl2 + HCl → Pt(MeCp)Cl3 + CH4", "what": "Protolysis in the gas: the Cl of HCl takes the place of CH3 on Pt, and that leaves with its H.", "abbreviations": {"MeCp": "methylcyclopentadienyl, C6H7"}, "about": "One reaction of two uncharged molecules in the gas. The first is a precursor for atomic layer or chemical vapour deposition, a fragment of one or the product of its earlier exchanges, and the other a co-reactant, etchant, by-product or radical that it may meet. Such reactions run where doses overlap, and are only analogues of those on a surface. The reaction was listed by rule, so the same pair may react faster in another way, and its molecules may never have been made. Each is taken as a monomer, though some, such as BH3 and many of Al's, dimerise. Formulas show which atoms are joined, and no multiple bonds.", "method": {"program": "PySCF 2.15.1, in Gaussian basis sets with density fitting. Elements beyond Kr have scalar-relativistic core potentials, and lighter ones no relativity.", "search": "The learned potential OrbMol-v2 searched each molecule's shapes, conformers and spins. It sought the path from random guesses with the bonds half made, and by drawing the free molecules together, and followed each saddle down on both sides. Isomers of one complex are taken to interconvert freely.", "structures": "The lowest few forms of each molecule and the lowest path's saddles were relaxed in ωB97X-D3(BJ), in def2-TZVP with def2-SVP on C and H. So were that path's intermediates, and the reactants' complex and the deepest one where the potential binds them by over 34 kJ/mol, in one whole spin. That functional also gave the harmonic vibrations (by finite differences), the dipoles, the Mayer bond orders and the Hirshfeld charges, whose free atoms are spherical, spin-restricted Hartree–Fock ones.", "energies": "Single points on those structures in def2-TZVPD, with no counterpoise correction. ωB97M-V is the main method, and each molecule has the spin that is lowest in it. Open shells are unrestricted, and so is a singlet saddle, pair's complex or molecule with a partly filled d shell, where ωB97X-D3(BJ) finds that lower. Those states were tested for stability only in that functional, from which the others start. The d⁰ molecules of Cr, Ru and Os were tested too, unless a doubt says otherwise, but are taken as open shells only where all four functionals prefer that by 8 kJ/mol or more, since exact exchange favours it. Other singlet molecules are restricted and untested. r²SCAN has no exact exchange, and usually puts barriers too low. Spin–orbit coupling is left out, but for the levels of free O, OH and halogen atoms, which are from separate first-order PBE0 runs in our DFT code.", "thermal_terms": "Ideal gases at 1 bar, of rigid rotors with unscaled harmonic vibrations, each in one conformer. The entropy of modes under about 100 cm⁻¹ is damped by Grimme's formula. All the methods share these terms.", "rates": "Transition-state theory from the free reactants over each saddle, with Eckart's tunnelling. That is in series with their meeting, as hard spheres 5 Å across, and with the products' parting, by detailed balance with such a meeting (or for a single product, with its falling apart at kT/h). They're forward rates, in the limit of high pressure, with any complex in a steady state. An error of 10 kJ/mol changes one eightfold at 300 °C. The shared entropies' error can be tenfold too, and isn't in the spread."}, "known_errors": ["Against measurements on small molecules, ωB97M-V missed three of our five marks. Its reaction enthalpies are off by 7 kJ/mol on average (8%) in 27 cases with no transition metal, which passed, and by 20 (24%) in 14 with one, which missed. Its 16 rates of abstraction are off threefold on average, which passed. Its 12 other rates are off twentyfold, and their changes between like cases by 106%, which missed. The worst are its only two of transition metals: Ti(NMe2)4 with NH3 is ten million times too slow, for no known reason, and Fe(CO)4 with H2, which changes spin, 20,000 times too fast. Its 20 activation energies are off by 7 kJ/mol (42%), which missed. In that order CCSD(T), which lacks that Ti case, is off by 6%, 16%, elevenfold, eightfold and 21%. Four more cases have no calculated rate. Nearly all the rates are of silanes and germanes, and none is of Mo, W, Ru, Rh or Ir, nor of an exchange between centres, a silylation, an addition to an oxo or a transfer of O.", "In 47 random cases with a rate, most of them small, a separate search from other random starts gave one over ten times higher in 1 (2%), by 300,000 times, and over ten times lower in 2.", "DFT refines only the potential's lowest saddle for a stage, unless that fails. "], "molecules": {"Pt(MeCp)(CH3)Cl2": {"spin": "singlet", "reacting_bonds": ["Pt–C 2.05 Å, order 0.90"], "charges_e": ["Pt +0.50"], "dipole_D": 7.62, "symmetry_number": 1}, "HCl": {"spin": "singlet", "reacting_bonds": ["H–Cl 1.28 Å, order 0.99"], "dipole_D": 1.26, "symmetry_number": 1}, "Pt(MeCp)Cl3": {"spin": "singlet", "reacting_bonds": ["Pt–Cl 2.31 Å, order 0.82"], "charges_e": ["Pt +0.52"], "dipole_D": 10.14, "symmetry_number": 1}, "CH4": {"spin": "singlet", "reacting_bonds": ["H–C 1.10 Å, order 1.00"], "dipole_D": 0.0, "symmetry_number": 12}}, "reaction_enthalpy_at_298_K_kJ_mol": {"ωB97M-V": -17.4, "PW6B95-D3(BJ)": -25.9, "PBE0-D3(BJ)": -21.1, "r²SCAN-D4": -26.1, "range": "8.7 kJ/mol, 38% of their mean size", "signs": "agree"}, "of_which_zero_point_kJ_mol": 5.1, "reaction_entropy_at_298_K_J_mol_K": -7.5, "ωB97M-V_reaction_free_energy_at_1_bar_kJ_mol": {"100 °C": -14.5, "200 °C": -13.5, "300 °C": -12.3, "400 °C": -10.9}, "paths": [{"whole_spin": "singlet", "tries": 288, "path": "The lowest found. A lower one may exist.", "stages": [{"saddle_between": "the reactants' complex and an intermediate that of the reacting bonds has only the old Pt–C and the new H–C, by descents on the potential, whose saddle is like this one", "imaginary_mode_cm-1": "310i", "enthalpy_over_the_free_reactants_at_298_K_kJ_mol": {"ωB97M-V": 160.2, "PW6B95-D3(BJ)": 154.0, "PBE0-D3(BJ)": 149.2, "r²SCAN-D4": 144.1, "range": "16.1 kJ/mol, 11% of their mean size", "signs": "agree"}, "of_which_zero_point_kJ_mol": 2.0, "entropy_at_298_K_J_mol_K": -148.9, "parting": ["Pt–C 2.31 Å, order 0.49", "H–Cl 2.03 Å, order 0.26"], "forming": ["Pt–Cl 3.59 Å, order 0.08", "H–C 1.23 Å, order 0.56"], "other_bonds_between_the_two": ["Pt–H 1.99 Å, order 0.15"], "charge_on_the_first_reactants_atoms_e": 0.51, "structure_Å": "Pt 0.00 0.00 0.00; C 1.62 1.37 -0.91; H 1.31 1.42 -1.96; H 2.73 1.43 -0.85; H 1.24 2.20 -0.30; C -0.85 -1.98 2.51; H -1.19 -3.00 2.72; H -1.61 -1.27 2.87; H 0.09 -1.79 3.03; C -0.67 -1.85 1.03; C 0.54 -2.10 0.30; H 1.52 -2.38 0.69; C 0.27 -1.88 -1.10; H 1.05 -1.95 -1.87; C -1.07 -1.42 -1.24; H -1.56 -1.12 -2.16; C -1.64 -1.36 0.09; H -2.64 -1.00 0.34; Cl -1.39 1.77 -0.61; Cl 0.45 1.04 2.01; Cl 3.30 -1.21 -0.73; H 1.90 0.24 -0.54"}, {"imaginary_mode_cm-1": "97i", "enthalpy_over_the_free_reactants_at_298_K_kJ_mol": {"ωB97M-V": 158.2, "PW6B95-D3(BJ)": 140.9, "PBE0-D3(BJ)": 147.6, "r²SCAN-D4": 132.0, "range": "26.2 kJ/mol, 18% of their mean size", "signs": "agree"}, "of_which_zero_point_kJ_mol": 6.8, "entropy_at_298_K_J_mol_K": -131.8, "parting": ["Pt–C 2.89 Å, order 0.20", "H–Cl 2.60 Å, order 0.02"], "forming": ["Pt–Cl 3.62 Å, order 0.17", "H–C 1.12 Å, order 0.82"], "other_bonds_between_the_two": ["Pt–H 2.08 Å, order 0.16"], "charge_on_the_first_reactants_atoms_e": 0.59, "structure_Å": "Pt 0.00 0.00 0.00; C 0.81 2.61 -0.94; H 0.33 3.59 -1.00; H 1.63 2.59 -0.21; H 1.13 2.27 -1.93; C -1.92 -1.14 2.43; H -2.32 -0.16 2.73; H -2.67 -1.91 2.64; H -1.02 -1.34 3.02; C -1.61 -1.15 0.97; C -0.58 -1.95 0.32; H 0.09 -2.66 0.82; C -0.67 -1.73 -1.12; H -0.03 -2.19 -1.87; C -1.64 -0.73 -1.33; H -1.91 -0.21 -2.25; C -2.20 -0.36 -0.04; H -2.93 0.45 0.06; Cl 0.71 0.89 1.98; Cl 2.17 -0.28 -0.69; Cl -2.42 2.10 -1.69; H -0.06 1.99 -0.61"}], "lowest_complexes_found": [{"what": "the reactants' complex", "enthalpy_over_the_free_reactants_at_298_K_kJ_mol": {"ωB97M-V": -33.4, "PW6B95-D3(BJ)": -33.2, "PBE0-D3(BJ)": -37.9, "r²SCAN-D4": -36.4, "range": "4.7 kJ/mol, 13% of their mean size", "signs": "agree"}, "entropy_at_298_K_J_mol_K": -134.4, "parting": ["Pt–C 2.06 Å, order 0.92", "H–Cl 1.31 Å, order 0.88"], "forming": ["Pt–Cl 4.04 Å, order 0.04", "H–C 3.23 Å, order 0.00"], "charge_on_the_first_reactants_atoms_e": 0.08}]}], "rates": {"°C": [100, 200, 300, 400], "log10_rate_constant_cm3_per_molecule_and_s": {"ωB97M-V": [-36.7, -31.8, -28.6, -26.3], "PW6B95-D3(BJ)": [-35.8, -31.1, -28.0, -25.8], "PBE0-D3(BJ)": [-35.1, -30.6, -27.6, -25.5], "r²SCAN-D4": [-34.4, -30.0, -27.1, -25.0], "range": [2.3, 1.8, 1.5, 1.3]}, "ωB97M-V_log10_chance_per_collision": [-27.2, -22.4, -19.3, -17.0], "ωB97M-V_limited_at_300_°C_by": "a saddle", "ωB97M-V_tunnelling_factor_at_the_highest_saddle": [1.1, 1.0, 1.0, 1.0]}, "run_times": ["search over shapes, conformers and spins, with the learned potential OrbMol-v2, 4 runs (2 to 20 atoms): 9 to 92 s each on 4 vCPUs (AMD EPYC, Intel Xeon).", "ωB97X-D3(BJ) relaxations and vibrations, and single points in four functionals, in PySCF, 2 runs (17 to 20 atoms): 4,187 to 4,490 s each on 8 vCPUs (AMD EPYC).", "ωB97X-D3(BJ) relaxations and vibrations, and single points in four functionals, in PySCF, 2 runs (2 to 5 atoms): 8 to 15 s each on 4 vCPUs (AMD EPYC).", "search for a reaction's path, with the learned potential OrbMol-v2, 2 runs (22 atoms): 892 to 1,913 s each on 16 vCPUs (AMD EPYC).", "ωB97X-D3(BJ) saddle search and vibrations, and single points in four functionals, in PySCF, 2 runs (22 atoms): 1,698 to 2,077 s each on 16 vCPUs (AMD EPYC, Intel Xeon).", "ωB97X-D3(BJ) relaxation of a complex, its vibrations, and single points in four functionals, in PySCF (22 atoms): 3,383 s on 16 vCPUs (Intel Xeon).", "ωB97X-D3(BJ) relaxation of a complex, in PySCF (22 atoms): 1,167 s on 16 vCPUs (Intel Xeon)."]}